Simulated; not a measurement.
{"formula": "Gd6H2C3O", "space_group": "C2/m", "property": "plasma frequency and Fermi velocity", "method": {"name": "r²SCAN", "program": "The DFT code and BoltzTraP2 26.3.1", "known_error": "In our tests on 28 metals, its plasma frequencies missed the measured ones by 13% in the median and were mostly too high, most of all in the magnets Fe and FeSn, at 1.7 and 2.6 times the measured."}, "notes": ["BoltzTraP2 interpolated the bands from 262 irreducible k-points. The sums over the Fermi surface are at 300 K, without spin–orbit coupling. The plasma frequency is Drude's, unscreened. All electrons are taken to have one mean free path λ, which isn't calculated. Correlations that make electrons heavier are left out.", "These are the figures of the magnetic order that is given, and can change much with that order.", "The remaining notes are on the crystal's structure and ground state.", "r²SCAN can choose the wrong magnetic order in a metal."], "structure": {"cell": {"a": 15.512, "b": 3.624, "c": 7.181, "beta": 102.21}, "sites": [["Gd", "4i", 0.1638, 0, 0.0959], ["Gd", "4i", 0.1665, 0, 0.5679], ["Gd", "4i", 0.4955, 0, 0.7511], ["H", "4i", 0.3366, 0, 0.1765], ["C", "2a", 0, 0, 0], ["C", "4i", 0.3341, 0, 0.6662], ["O", "2c", 0, 0, 0.5]], "relaxed_in": "r²SCAN", "starting_structure": "a guess, made by putting other elements into another crystal's structure, and relaxing or resizing it with learned potentials"}, "values": {"plasma_frequency_eV": 1.85, "rms_fermi_velocity_1e5_m_per_s": 3.31, "resistivity_times_mean_free_path_1e-16_ohm_m2": 50.7, "lowest_plasma_frequency_eV": 1.42, "highest_plasma_frequency_eV": 2.3, "resistivity_times_mean_free_path_along_best_axis_1e-16_ohm_m2": 33.2, "resistivity_times_mean_free_path_along_worst_axis_1e-16_ohm_m2": 81.4, "spin_polarisation_of_current_percent": 80}, "ground_state": {"method": "r²SCAN", "program": "dft", "energy_above_hull_meV_per_atom": 9, "magnetic_order": "ferromagnetic"}, "notes_on_the_results": {"notes": ["The plasma frequency is 2.30 eV along b, 1.73 at 5° from the normal to the ab plane and 1.42 at 5° from a, with a root mean square of 1.85.", "The resistivity times λ is 33.2 × 10⁻¹⁶ Ω m² along b, 59.6 at 4° from the normal to the ab plane and 81.4 at 4° from a, with a harmonic mean of 50.7.", "The mean plasma frequency is 1.76 eV for the majority spin and 0.59 eV for the minority spin, which add in squares. In these sums the two spins have 0.16 and 0.04 states per eV and atom, with root-mean-square velocities of 3.49 and 2.41 × 10⁵ m/s. With one relaxation time, the current's spin polarisation is 80%, in favour of the majority spin."]}, "run_times": {"this_property": ["r²SCAN single point with band energies, 3 runs (12 atoms, 540 k-points, spin-polarised): from 30 s (bands at 320 k-points) to 66 s (bands at 262 k-points) on 16 vCPUs, summing to 2.4 min.", "BoltzTraP2, band interpolation and Boltzmann transport, 2 runs (12 atoms, 6 bands): 3 s (128 irreducible k-points) and 3 s (262 irreducible k-points) on 4 vCPUs (Intel Xeon).", "Together these used 39 vCPU-minutes."]}}